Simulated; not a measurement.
{"formula": "Rb2UO2Se2", "space_group": "C2/m", "property": "orbital make-up of the electronic states", "method": {"name": "r²SCAN+rVV10, with Löwdin's projections of the states", "program": "our DFT code", "known_error": "In our tests on 61 crystals, our DFT code and VASP agreed within 0.05 eV on a centre and 1 point on a share nine times in ten, but another choice of orbitals often changes a share by 10 to 60% of itself, and typically moves a centre by 0.1 eV, or by 0.3 for an early metal's d and 0.7 for a metal's p."}, "notes": ["Our DFT code projects the states on free atoms' orbitals, made orthogonal by Löwdin's method, and our own script averages over energy, so counts and shares are approximate.", "A shell's centre is the mean energy of the middle 80% of its filled states, over all its element's atoms, and its marks are the means around their 10% and 90% points. Its count includes its share of the bonds, so a formally empty shell has one too.", "What a shell has below the lowest energy that is counted, as in the 2s bands of N, O and F, is left out, so its count can be short.", "Energies are from the valence-band top, and states are counted down to −12 eV, or −17 for Rb 4p. A shell may have gaps between its marks, so its centre is a mean and needn't be a level. Weight in a distant band can pull a mark far out, and the centre too.", "In reality the 5f states of U are much changed by spin–orbit coupling and by correlation, which are left out, so their figures are only a rough guide.", "The shares of the highest filled and the lowest empty state are means over any states that are degenerate with them. Those within 0.3 eV can differ, since a flatter band nearby can outweigh that state.", "The rest of the states lies in shells that aren't named, such as most elements' outer s, or in no orbital, as between the atoms. Most metals' empty p shells aren't projected on, so their neighbours' counts and shares take in part of that weight.", "The d shell of U is wide enough to take in part of the neighbours' states, so its weight in the filled states can be too high.", "These states are calculated without spin–orbit coupling, which would split Rb 4p and Se 4p.", "The remaining notes are on the crystal's structure and ground state.", "The gap in r²SCAN+rVV10 is typically 20 to 30% too narrow, by our tests.", "With spin–orbit coupling a gap in r²SCAN+rVV10 is usually too narrow, so it needn't be nearer the real one than the gap without."], "values": {"filled_shells": {"Rb 4p": {"electrons_per_atom": 6.0, "centre_eV": -9.8, "lower_mark_eV": -10.0, "upper_mark_eV": -9.7}, "U 6d": {"electrons_per_atom": 2.3, "centre_eV": -3.72, "lower_mark_eV": -10.0, "upper_mark_eV": -1.1}, "U 5f": {"electrons_per_atom": 2.7, "centre_eV": -2.24, "lower_mark_eV": -3.5, "upper_mark_eV": -0.4}, "O 2p": {"electrons_per_atom": 4.4, "centre_eV": -3.77, "lower_mark_eV": -4.3, "upper_mark_eV": -2.4}, "Se 4p": {"electrons_per_atom": 4.7, "centre_eV": -0.85, "lower_mark_eV": -2.0, "upper_mark_eV": -0.1}}, "shares_within_0.3_eV_of_the_valence_band_top_percent": {"Se 4p": 80, "O 2p": 8, "U 5f": 6, "U 6d": 2, "the rest": 4}, "shares_within_0.3_eV_of_the_conduction_band_bottom_percent": {"U 5f": 96, "Se 4p": 2, "U 6d": 1, "the rest": 1}, "shares_of_the_highest_filled_state_percent": {"Se 4p": 85, "O 2p": 8, "U 6d": 3, "the rest": 3}, "shares_of_the_lowest_empty_state_percent": {"U 5f": 98, "Se 4p": 1, "the rest": 1}}, "structure": {"cell": {"a": 13.059, "b": 4.236, "c": 7.732, "beta": 120.48}, "sites": [["Rb", "4i", 0.1804, 0, 0.7055], ["U", "2a", 0, 0, 0], ["O", "4i", 0.1557, 0, 0.0688], ["Se", "4i", 0.4559, 0, 0.724]], "relaxed_in": "r²SCAN+rVV10", "starting_structure": "a guess, made by putting other elements into another crystal's structure, and relaxing or resizing it with learned potentials"}, "ground_state": {"method": "r²SCAN+rVV10", "program": "our DFT code", "energy_above_hull_meV_per_atom": 0, "magnetic_order": "none"}, "notes_on_the_results": {"notes": ["The highest energy at which Rb 4p holds most of the states is −9.62 eV, and the next band begins 5.25 eV above that."]}, "run_times": {"this_property": ["Our DFT code, r²SCAN+rVV10 single point with density of states (7 atoms, 7×7×7 k-mesh, 15×15×15 k-mesh for the density of states): 51 s on 16 vCPUs (AMD EPYC)."]}}